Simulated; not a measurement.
{"material": "amorphous Si₆₂Ta₃₈ oxide", "family": "silicate, aluminate and oxynitride glasses", "design": {"Al": 0, "Mg": 0, "Sr": 0, "La": 0, "Y": 0, "Sc": 0, "Ta": 38, "Ti": 0, "nitrogen": 0}, "nominal_atomic_percent": {"Si": 19.44, "Ta": 11.91, "O": 68.65}, "method": "One small cell of this glass, which a learned potential quenched from the melt. r²SCAN in the DFT code relaxed the atoms without spin, in a cell whose volume the potential had set, and HSE06 was run on the result. A gap lies between a cell's highest filled and lowest empty levels at Γ, so tail and defect states count. The formation energy is from the elements' crystals and O₂ and N₂ molecules, with no correction. The quench is many orders of magnitude faster than any real melt's, and the glass has no hydrogen or pores, so a deposited film may be denser or lighter. This composition may crystallise or unmix when it is really melted.", "check_against_measurements": "None of these values has been checked against measurements.", "atoms_in_the_cell": {"O": 57, "Si": 16, "Ta": 10}, "shows_crystalline_order": false, "formation_energy_ev_per_atom": -2.92, "r2scan_gap_ev": 3.856, "hse06_gap_ev": 4.959, "relaxation": {"converged": true, "steps": 8, "energy_change_ev": -0.286, "largest_force_left_ev_per_angstrom": 0.038}, "structure_from_the_learned_potential": {"cubic_cell_side_angstrom": 10.936, "positions_angstrom": {"O": [[10.725, 5.189, 4.098], [7.281, 10.659, 8.348], [0.208, 7.662, 10.166], [1.431, 8.673, 6.928], [3.965, 4.23, 10.308], [2.393, 5.256, 7.093], [4.52, 3.83, 7.734], [2.442, 9.751, 1.884], [0.329, 10.328, 0.496], [8.568, 5.478, 5.453], [6.134, 5.158, 4.614], [2.658, 9.863, 4.668], [2.417, 0.805, 10.87], [4.669, 9.61, 9.41], [6.369, 5.367, 0.548], [4.821, 7.104, 8.649], [1.434, 1.154, 2.261], [6.571, 3.222, 9.276], [10.508, 3.914, 6.469], [7.485, 1.026, 2.942], [9.9, 1.949, 2.363], [8.817, 2.439, 4.776], [10.814, 8.79, 4.902], [2.802, 7.792, 10.246], [4.34, 1.148, 9.138], [0.966, 3.77, 2.097], [5.849, 2.474, 1.192], [4.743, 8.162, 2.917], [8.804, 9.703, 6.351], [9.524, 5.006, 1.165], [5.998, 1.602, 7.184], [1.385, 6.352, 1.144], [3.911, 0.076, 6.69], [5.113, 0.05, 4.189], [9.624, 9.934, 8.946], [1.719, 5.48, 9.6], [1.877, 6.906, 5.02], [7.397, 7.181, 2.332], [4.975, 2.931, 3.72], [10.682, 6.585, 6.404], [0.86, 0.78, 6.204], [5.596, 9.074, 6.986], [4.676, 5.336, 2.52], [4.185, 7.0, 6.117], [8.815, 8.883, 0.931], [9.717, 0.21, 4.335], [2.009, 10.841, 8.462], [10.149, 7.327, 2.52], [8.504, 9.01, 3.694], [3.5, 4.807, 4.8], [0.579, 2.442, 4.355], [4.567, 0.189, 1.843], [2.124, 2.541, 8.837], [6.966, 4.006, 6.838], [9.385, 1.137, 7.297], [5.193, 7.746, 0.256], [6.655, 6.639, 6.772]], "Si": [[2.742, 1.055, 9.322], [4.341, 8.116, 9.852], [1.717, 0.045, 1.148], [9.437, 9.619, 4.859], [10.145, 5.271, 5.591], [8.741, 10.639, 7.7], [2.985, 5.987, 5.771], [8.751, 8.07, 2.39], [1.575, 6.78, 10.545], [8.92, 1.419, 3.52], [0.521, 2.383, 2.749], [0.72, 7.734, 5.805], [5.986, 3.096, 7.726], [4.811, 4.53, 3.93], [5.333, 7.51, 7.134], [7.064, 5.319, 5.934]], "Ta": [[10.374, 2.111, 5.896], [5.616, 1.354, 2.868], [10.151, 9.171, 10.562], [10.87, 5.487, 2.173], [2.87, 4.245, 8.664], [5.377, 10.807, 7.969], [5.663, 6.809, 1.791], [5.701, 3.785, 10.839], [2.153, 10.429, 6.525], [3.872, 9.816, 3.202]]}}, "structure_relaxed_by_dft": {"cubic_cell_side_angstrom": 10.936, "positions_angstrom": {"O": [[10.695, 5.182, 4.142], [7.261, 10.595, 8.352], [0.177, 7.658, 10.144], [1.464, 8.674, 6.935], [4.026, 4.209, 10.298], [2.426, 5.184, 7.014], [4.579, 3.814, 7.733], [2.512, 9.742, 1.829], [0.403, 10.353, 0.435], [8.534, 5.556, 5.505], [6.092, 5.111, 4.745], [2.688, 9.889, 4.658], [2.431, 0.906, 10.879], [4.633, 9.622, 9.408], [6.405, 5.446, 0.462], [4.668, 7.097, 8.637], [1.418, 1.098, 2.3], [6.56, 3.177, 9.33], [10.418, 3.896, 6.483], [7.479, 0.973, 2.907], [9.888, 1.911, 2.347], [8.787, 2.451, 4.744], [10.812, 8.788, 4.925], [2.738, 7.883, 10.265], [4.353, 1.144, 9.113], [0.965, 3.736, 2.12], [5.842, 2.544, 1.273], [4.766, 8.164, 2.89], [8.765, 9.645, 6.337], [9.554, 4.958, 1.291], [6.025, 1.563, 7.2], [1.386, 6.321, 1.099], [3.892, 0.079, 6.696], [5.211, 10.901, 4.157], [9.64, 9.926, 8.896], [1.797, 5.524, 9.557], [1.85, 6.924, 5.003], [7.422, 7.234, 2.258], [4.949, 2.911, 3.8], [10.694, 6.582, 6.445], [0.857, 0.805, 6.218], [5.558, 9.039, 7.019], [4.83, 5.308, 2.513], [4.177, 6.98, 6.071], [8.88, 8.93, 0.892], [9.691, 0.219, 4.382], [2.005, 10.883, 8.465], [10.171, 7.328, 2.492], [8.521, 9.033, 3.65], [3.434, 4.857, 4.654], [0.499, 2.423, 4.357], [4.424, 0.351, 1.914], [2.168, 2.591, 8.816], [7.067, 3.947, 6.907], [9.325, 1.099, 7.234], [5.153, 7.757, 0.233], [6.595, 6.569, 6.91]], "Si": [[2.758, 1.093, 9.316], [4.279, 8.132, 9.841], [1.778, 0.062, 1.133], [9.429, 9.609, 4.858], [10.113, 5.288, 5.624], [8.711, 10.599, 7.674], [2.967, 5.981, 5.709], [8.807, 8.096, 2.35], [1.567, 6.794, 10.524], [8.9, 1.4, 3.507], [0.5, 2.353, 2.741], [0.716, 7.735, 5.834], [6.031, 3.054, 7.76], [4.828, 4.522, 3.945], [5.276, 7.471, 7.15], [7.057, 5.292, 6.032]], "Ta": [[10.324, 2.112, 5.876], [5.613, 1.377, 2.908], [10.2, 9.21, 10.52], [10.927, 5.469, 2.207], [2.941, 4.278, 8.634], [5.351, 10.783, 7.96], [5.698, 6.829, 1.746], [5.739, 3.812, 10.875], [2.129, 10.448, 6.544], [3.886, 9.815, 3.221]]}}, "run_times": ["a learned potential's quench at 7 K/ps in LAMMPS, 4 melts to a run, 4 runs (402 atoms): 2,540 to 2,644 s each on 4 vCPUs (Intel Xeon).", "a learned potential's quench of 6 small cells in LAMMPS (83 atoms): 196 s on 4 vCPUs (AMD EPYC).", "r²SCAN relaxation, 6 runs (83 atoms): 50 to 68 s each on 16 vCPUs (AMD EPYC).", "r²SCAN single point, 6 runs (83 atoms): 6 to 12 s each on 16 vCPUs (AMD EPYC, Intel Xeon).", "HSE06 single point, 6 runs (83 atoms): 17 to 25 s each on 16 vCPUs (AMD EPYC, Intel Xeon)."]}